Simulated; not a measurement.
{"formula": "Pt2Si3", "space_group": "Pnma", "property": "orbital make-up of the electronic states", "method": {"name": "r²SCAN, with Löwdin's projections of the states", "program": "our DFT code", "known_error": "In our tests on 61 crystals, our DFT code and VASP agreed within 0.05 eV on a centre and 1 point on a share nine times in ten, but another choice of orbitals often changes a share by 10 to 60% of itself, and typically moves a centre by 0.1 eV, or by 0.3 for an early metal's d and 0.7 for a metal's p."}, "notes": ["Our DFT code projects the states on free atoms' orbitals, made orthogonal by Löwdin's method, and our own script averages over energy, so counts and shares are approximate.", "A shell's centre is the mean energy of the middle 80% of its filled states, over all its element's atoms, and its marks are the means around their 10% and 90% points. Its count includes its share of the bonds, so a formally empty shell has one too.", "Energies are from the Fermi level, and states are counted down to −12 eV, or −17 for Si 3p. A shell may have gaps between its marks, so its centre is a mean and needn't be a level. Weight in a distant band can pull a mark far out, and the centre too.", "Densities of states are of both spins, and are converged to about 5%, except beside narrow peaks and in dips. Those at the Fermi level are averaged over about 0.1 eV, so beside a steep edge they take in its tail.", "The rest of the states lies in shells that aren't named, such as most elements' outer s, or in no orbital, as between the atoms. Most metals' empty p shells aren't projected on, so their neighbours' counts and shares take in part of that weight.", "These states are calculated without spin–orbit coupling, which would split Pt 5d."], "structure": {"cell": {"a": 15.877, "b": 3.329, "c": 6.065}, "sites": [["Pt", "4c", 0.0082, 0.25, 0.1981], ["Pt", "4c", 0.3299, 0.25, 0.2079], ["Si", "4c", 0.0686, 0.25, 0.5609], ["Si", "4c", 0.2704, 0.25, 0.8365], ["Si", "4c", 0.3857, 0.25, 0.5894]], "relaxed_in": "r²SCAN", "starting_structure": "a guess, made by putting other elements into another crystal's structure, and relaxing or resizing it with learned potentials"}, "values": {"filled_shells": {"Pt 5d": {"electrons_per_atom": 8.9, "centre_eV": -4.62, "lower_mark_eV": -7.1, "upper_mark_eV": -2.4}, "Si 3p": {"electrons_per_atom": 2.7, "centre_eV": -4.15, "lower_mark_eV": -8.6, "upper_mark_eV": -0.8}}, "states_at_the_fermi_level_per_eV_per_atom": 0.19, "mean_states_per_eV_per_atom_in_ranges_from_the_fermi_level": {"−1.5 to 0 eV": 0.36, "−0.3 to 0 eV": 0.2, "0 to 0.3 eV": 0.2, "0 to 1.5 eV": 0.23}, "shares_at_the_fermi_level_percent": {"Si 3p": 61, "Pt 5d": 23, "the rest": 16}, "states_at_the_fermi_level_per_eV_per_atom_of_its_element": {"Pt 5d": 0.11, "Si 3p": 0.2}}, "ground_state": {"method": "r²SCAN", "program": "our DFT code", "energy_above_hull_meV_per_atom": 14, "magnetic_order": "none"}, "notes_on_the_results": {"notes": ["Within 1.5 eV of the Fermi level the density of states, per eV and atom and averaged over about 0.1 eV, is highest (0.48) at the lower end of that range. Within 1.5 eV of the Fermi level it is lowest (0.17) at +0.70 eV."]}, "run_times": {"this_property": ["Our DFT code, r²SCAN single point with density of states (20 atoms, 198 k-points, 1,100-point k-mesh for the density of states): 49 s on 16 vCPUs (AMD EPYC)."]}}